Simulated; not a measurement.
{"formula": "Fr2CaSnCl6", "space_group": "Fm-3m", "property": "relaxed structure and formation energy", "method": {"name": "r²SCAN+rVV10", "program": "dft", "known_error": "On compounds with a large volume per atom in our tests, it missed measured formation enthalpies by 0.06 eV per atom and volumes by 1.7% on average."}, "notes": ["A learned potential took the relaxation's first steps, and DFT finished it. No distortion of lower symmetry was looked for, except any that an order of spins or orbitals brings, so the crystal may be unstable against one.", "The values with spin–orbit coupling rest on a further run, with no atom moved. All the others leave it out.", "The hull is built from a list of measured and predicted phases of these elements, in the same method. Most of those were relaxed by a learned potential and then loosely by DFT, which in a few left the potential's cell as it was.", "Our list of phases has no other structure of this formula, so none was compared.", "Nearly all the compounds of Fr from which the hull is built are copies of like elements' compounds, so a missing competing phase is likelier than usual.", "Francium has no stable isotope, so this crystal is radioactive.", "The gap of a halide in r²SCAN+rVV10 is typically 25 to 35% too narrow, by our tests.", "With spin–orbit coupling a gap in r²SCAN+rVV10 is usually too narrow, so it needn't be nearer the real one than the gap without."], "structure": {"cell": {"a": 10.956}, "sites": [["Fr", "8c", 0.25, 0.25, 0.25], ["Ca", "4a", 0, 0, 0], ["Sn", "4b", 0.5, 0.5, 0.5], ["Cl", "24e", 0.2455, 0, 0]], "relaxed_in": "r²SCAN+rVV10", "before_relaxation": {"source": "a guess, made by putting other elements into another crystal's structure, with its cell estimated from like compounds, by learned potentials and a fit to DFT's volumes", "space_group": "Fm-3m", "cell": {"a": 11.109}, "sites": [["Fr", "8c", 0.25, 0.25, 0.25], ["Ca", "4a", 0, 0, 0], ["Sn", "4b", 0.5, 0.5, 0.5], ["Cl", "24e", 0.2454, 0, 0]]}}, "values": {"formation_energy_eV_per_atom": -2.163, "energy_above_hull_meV_per_atom": 21, "band_gap_eV": 3.91, "gap_is_direct": true, "least_direct_gap_eV": 3.91, "density_g_per_cm3": 4.13, "volume_Å3_per_atom": 32.88, "magnetic_order": "none", "formation_energy_with_spin_orbit_eV_per_atom": -2.159, "band_gap_with_spin_orbit_eV": 3.8, "least_direct_gap_with_spin_orbit_eV": 3.8, "dimensions_of_bonding": 3, "is_polar": false, "nearest_neighbours_Å": {"Ca–Cl": 2.69, "Sn–Cl": 2.79, "Fr–Cl": 3.87}, "neighbours": {"Fr": "12 Cl at 3.87 Å [FrCl₁₂ cuboctahedron]", "Ca": "6 Cl at 2.69 Å [CaCl₆ octahedron]", "Sn": "6 Cl at 2.79 Å [SnCl₆ octahedron]", "Cl": "1 Ca at 2.69 Å, 1 Sn at 2.79 Å and 4 Fr at 3.87 Å"}, "lowest_mixture_of_other_formulas": [{"formula": "FrCaCl3", "space_group": "Pm-3m", "share_of_atoms": 0.5, "formation_energy_eV_per_atom": -2.673, "structure_is_by_analogy": true}, {"formula": "FrSnCl3", "space_group": "P2_1/c", "share_of_atoms": 0.5, "formation_energy_eV_per_atom": -1.695, "structure_is_by_analogy": true}], "energy_above_that_mixture_meV_per_atom": 21}, "notes_on_the_results": {"notes": ["Through its 6 Cl, Ca shares corners with 6 Sn. Through its 6 Cl, Sn shares corners with 6 Ca. That count leaves out Fr.", "The formation energy is relative to bcc Fr (a calculated form, as the solid has never been made), fcc Ca, grey Sn and Cl₂ molecules.", "The relaxed crystal is itself among the listed phases, one built by analogy with a form of Cs₂CaSnCl₆.", "No moments survive from a start with parallel spins.", "The band gap is direct, at L."]}, "run_times": {"relaxation_and_ground_state": ["The learned potential PET-MAD, first guess at the structure, which DFT may not use (10 atoms): 15 s on 4 vCPUs (Intel Xeon).", "r²SCAN+rVV10 single point, 3 runs (10 atoms): from 16 s (5×5×5 k-mesh) to 41 s (3×3×3 k-mesh, spin-polarised) on 4 vCPUs (Intel Xeon), summing to 79 s.", "r²SCAN+rVV10 relaxation (10 atoms, 3×3×3 k-mesh, 4 steps): 58 s on 4 vCPUs (Intel Xeon).", "r²SCAN+rVV10 single point with band energies, 2 runs (10 atoms, 3×3×3 k-mesh): 20 s (bands at 3 k-points) and 28 s (bands at 21 k-points) on 4 vCPUs (Intel Xeon).", "r²SCAN+rVV10+SOC single point with band energies, 2 runs (10 atoms, 3×3×3 k-mesh): 30 s (bands at 7 k-points) and 1.7 min (with a search for the band edges over many further k-points) on 16 vCPUs (Intel Xeon).", "Together these used 49 vCPU-minutes."]}}